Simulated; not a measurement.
{"formula": "LaWO4F", "space_group": "C2/m", "property": "band gap", "method": {"name": "HSE06, without phonons or spin–orbit coupling, but for the values that name the coupling", "program": "dft"}, "notes": ["The change that spin–orbit coupling makes to the gap is from HSE06 made self-consistent with it.", "Coordinates of k are in the reciprocal axes of the conventional cell."], "caution": "The crystal's structure or ground state is in some doubt; see the notes after the results.", "structure": {"cell": {"a": 9.993, "b": 7.692, "c": 7.184, "beta": 107.9}, "sites": [["La", "4i", 0.2053, 0, 0.1124], ["W", "4i", 0.3501, 0, 0.7254], ["F", "4i", 0.0139, 0, 0.826], ["O", "4i", 0.2674, 0, 0.4708], ["O", "4i", 0.4656, 0, 0.2216], ["O", "8j", 0.2039, 0.3187, 0.1583]], "relaxed_in": "r²SCAN", "starting_structure": "a guess, made by putting other elements into a known structure and scaling its cell"}, "values": {"band_gap_eV": 5.98, "gap_type": "indirect", "valence_top_at": "Γ", "conduction_bottom_at": "zone-boundary point k = (0, 0, 0.5)", "least_direct_gap_eV": 6.07, "least_direct_gap_at": "zone-boundary point k = (0, 0, 0.5)", "band_gap_with_spin_orbit_eV": 5.97, "least_direct_gap_with_spin_orbit_eV": 6.06}, "ground_state": {"method": "r²SCAN", "program": "dft", "energy_above_hull_meV_per_atom": 39, "band_gap_eV": 4.87, "band_gap_with_spin_orbit_eV": 4.86, "magnetic_order": "none"}, "notes_on_the_results": {"notes": ["The remaining notes are on the crystal's structure and ground state.", "The crystal's relaxation moved far from the starting structure."], "on_the_method": {"known_error": "In our tests on 35 oxides of early transition metals to which it gave over 4 eV, HSE06's gap was always wider than the measured one, mostly an edge of absorption, by 1.0 eV on average."}}, "run_times": {"this_property": ["HSE06 single point with band energies (14 atoms, 3×3×3 k-mesh, bands at 5 k-points): 12 s on 16 vCPUs (AMD EPYC).", "HSE06 single point (14 atoms, 18 k-points): 10 s on 16 vCPUs (AMD EPYC).", "HSE06+SOC single point (14 atoms, 18 k-points): 46 s on 16 vCPUs (AMD EPYC).", "Together these used 18 vCPU-minutes."]}}